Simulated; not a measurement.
{"series": "Wet etching by two HF, with 3 further water molecules: Si(OH)₃ bound to another Si through O", "what_changes": "the group that leaves", "about": "These values are gathered from the members' own records, and the series may have further members that aren't given here. A pair of members is compared in the methods that have both. The methods disagree on it if two put it in opposite orders, each by more than any stated margin, and it's otherwise too close to tell if one is within that margin. Signs are counted likewise. A percentage is null where the mean size is within the margin. Agreement between methods doesn't show that they're right.", "quantities": [{"quantity": "the free-energy barrier at 25 °C, in kJ/mol, as the largest rise from the separate reactants, their complex or an intermediate", "methods_and_checks": ["Each cluster is a free molecule, whose name gives the bond that breaks after a dash, or as atoms 1 and 2 of its SMILES, and one step's rate isn't a film's etch rate. The functionals' values are def2-TZVPD single points by PySCF 2.15.1, in SMD water unless another continuum is named, on B3LYP-D4's structures, which a learned potential proposed, and with B3LYP-D4's vibrations. Any CCSD(T) is Psi4 1.11's DLPNO, with MP2's correction to the basis limit and ωB97M-V's solvation. The separate reactants are the cluster alone, and the etchant with its waters, each at 1 mol/L but for water, which is pure. Every method's barrier is along the path whose top is the lowest found by ωB97M-V, though it may start from a minimum beside that path, and every method's highest free energy is on that same path, which needn't be the lowest by the other methods. These calculations missed their check against measurements. ωB97M-V's barriers are 13 kJ/mol (17%) off on average for molecules in water, and order 49 of 53 clearly different pairs rightly, but its differences are about as far off as the measured ones are large. Against films' etch rates it's 27 kJ/mol (30%) off for Si, Ge and their compounds, and 44 (54%) too low for metals' oxides. It orders only 24 of 35 clear pairs of films rightly, and wrongly makes nitride faster than silica in dilute HF, and Ge slower than Si in H₂O₂.", "The etchant's parts start together, and the cost of bringing them together from a dilute bath is left out."], "members": [{"member": "Si(OH)₃–OSiH₃", "note": "Associative. Its zero leaves out the coming together of HF and HF from a dilute bath, whose free energy is +4 kJ/mol by ωB97M-V at 1 mol/L, from three waters round each.", "ωB97M-V": 57.1, "PBE0-D3(BJ)": 60.8, "r²SCAN-D4": 51.8, "LC-ωPBE-D3(BJ)": 62.2, "CCSD(T)": 66.6, "ωB97M-V in C-PCM": 66.3}, {"member": "Si(OH)₃–OSi(OH)₃", "note": "Associative. Its zero leaves out the coming together of HF and HF from a dilute bath, whose free energy is +4 kJ/mol by ωB97M-V at 1 mol/L, from three waters round each.", "ωB97M-V": 50.6, "PBE0-D3(BJ)": 50.2, "r²SCAN-D4": 42.7, "LC-ωPBE-D3(BJ)": 56.2, "ωB97M-V in C-PCM": 57.0}], "agreement": {"margin": 4.0, "all methods": {"on_each_member's_sign": {"agree": 2, "disagree": 0}, "on_each_pair's_order": {"agree": 1, "disagree": 0}}, "PBE0-D3(BJ) against ωB97M-V": {"on_each_member's_sign": {"agree": 2, "disagree": 0}, "on_each_pair's_order": {"agree": 1, "disagree": 0}, "mean_difference": 1.65, "mean_absolute_difference_as_percent_of_the_mean_size": 3.8, "mean_absolute_difference_in_changes_between_members_as_percent_of_their_mean_size": 63.1}, "r²SCAN-D4 against ωB97M-V": {"on_each_member's_sign": {"agree": 2, "disagree": 0}, "on_each_pair's_order": {"agree": 1, "disagree": 0}, "mean_difference": -6.6, "mean_absolute_difference_as_percent_of_the_mean_size": 12.3, "mean_absolute_difference_in_changes_between_members_as_percent_of_their_mean_size": 40.0}, "LC-ωPBE-D3(BJ) against ωB97M-V": {"on_each_member's_sign": {"agree": 2, "disagree": 0}, "on_each_pair's_order": {"agree": 1, "disagree": 0}, "mean_difference": 5.35, "mean_absolute_difference_as_percent_of_the_mean_size": 9.9, "mean_absolute_difference_in_changes_between_members_as_percent_of_their_mean_size": 7.7}, "ωB97M-V in C-PCM against ωB97M-V": {"on_each_member's_sign": {"agree": 2, "disagree": 0}, "on_each_pair's_order": {"agree": 1, "disagree": 0}, "mean_difference": 7.8, "mean_absolute_difference_as_percent_of_the_mean_size": 14.5, "mean_absolute_difference_in_changes_between_members_as_percent_of_their_mean_size": 43.1}}}, {"quantity": "the path's highest free energy above the separate reactants at 25 °C, in kJ/mol", "methods_and_checks": ["Each cluster is a free molecule, whose name gives the bond that breaks after a dash, or as atoms 1 and 2 of its SMILES, and one step's rate isn't a film's etch rate. The functionals' values are def2-TZVPD single points by PySCF 2.15.1, in SMD water unless another continuum is named, on B3LYP-D4's structures, which a learned potential proposed, and with B3LYP-D4's vibrations. Any CCSD(T) is Psi4 1.11's DLPNO, with MP2's correction to the basis limit and ωB97M-V's solvation. The separate reactants are the cluster alone, and the etchant with its waters, each at 1 mol/L but for water, which is pure. Every method's barrier is along the path whose top is the lowest found by ωB97M-V, though it may start from a minimum beside that path, and every method's highest free energy is on that same path, which needn't be the lowest by the other methods. These calculations missed their check against measurements. ωB97M-V's barriers are 13 kJ/mol (17%) off on average for molecules in water, and order 49 of 53 clearly different pairs rightly, but its differences are about as far off as the measured ones are large. Against films' etch rates it's 27 kJ/mol (30%) off for Si, Ge and their compounds, and 44 (54%) too low for metals' oxides. It orders only 24 of 35 clear pairs of films rightly, and wrongly makes nitride faster than silica in dilute HF, and Ge slower than Si in H₂O₂.", "The etchant's parts start together, and the cost of bringing them together from a dilute bath is left out."], "members": [{"member": "Si(OH)₃–OSiH₃", "ωB97M-V": 57.1, "PBE0-D3(BJ)": 60.8, "r²SCAN-D4": 51.8, "LC-ωPBE-D3(BJ)": 62.2, "CCSD(T)": 66.6, "ωB97M-V in C-PCM": 66.3}, {"member": "Si(OH)₃–OSi(OH)₃", "ωB97M-V": 50.6, "PBE0-D3(BJ)": 50.2, "r²SCAN-D4": 42.7, "LC-ωPBE-D3(BJ)": 56.2, "ωB97M-V in C-PCM": 57.0}], "agreement": {"margin": 4.0, "all methods": {"on_each_member's_sign": {"agree": 2, "disagree": 0}, "on_each_pair's_order": {"agree": 1, "disagree": 0}}, "PBE0-D3(BJ) against ωB97M-V": {"on_each_member's_sign": {"agree": 2, "disagree": 0}, "on_each_pair's_order": {"agree": 1, "disagree": 0}, "mean_difference": 1.65, "mean_absolute_difference_as_percent_of_the_mean_size": 3.8, "mean_absolute_difference_in_changes_between_members_as_percent_of_their_mean_size": 63.1}, "r²SCAN-D4 against ωB97M-V": {"on_each_member's_sign": {"agree": 2, "disagree": 0}, "on_each_pair's_order": {"agree": 1, "disagree": 0}, "mean_difference": -6.6, "mean_absolute_difference_as_percent_of_the_mean_size": 12.3, "mean_absolute_difference_in_changes_between_members_as_percent_of_their_mean_size": 40.0}, "LC-ωPBE-D3(BJ) against ωB97M-V": {"on_each_member's_sign": {"agree": 2, "disagree": 0}, "on_each_pair's_order": {"agree": 1, "disagree": 0}, "mean_difference": 5.35, "mean_absolute_difference_as_percent_of_the_mean_size": 9.9, "mean_absolute_difference_in_changes_between_members_as_percent_of_their_mean_size": 7.7}, "ωB97M-V in C-PCM against ωB97M-V": {"on_each_member's_sign": {"agree": 2, "disagree": 0}, "on_each_pair's_order": {"agree": 1, "disagree": 0}, "mean_difference": 7.8, "mean_absolute_difference_as_percent_of_the_mean_size": 14.5, "mean_absolute_difference_in_changes_between_members_as_percent_of_their_mean_size": 43.1}}}]}